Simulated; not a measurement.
{"material": "amorphous Si₅₅Ta₄₅ oxynitride with 8% N", "family": "silicate, aluminate and oxynitride glasses", "design": {"Al": 0, "Mg": 0, "Sr": 0, "La": 0, "Y": 0, "Sc": 0, "Ta": 45, "Ti": 0, "nitrogen": 8}, "nominal_atomic_percent": {"Si": 17.52, "Ta": 14.33, "O": 62.7, "N": 5.45}, "method": "One small cell of this glass, which a learned potential quenched from the melt. r²SCAN in the DFT code relaxed the atoms without spin, in a cell whose volume the potential had set, and HSE06 was run on the result. A gap lies between a cell's highest filled and lowest empty levels at Γ, so tail and defect states count. The formation energy is from the elements' crystals and O₂ and N₂ molecules, with no correction. The quench is many orders of magnitude faster than any real melt's, and the glass has no hydrogen or pores, so a deposited film may be denser or lighter. This composition may crystallise, unmix or lose nitrogen when it is really melted.", "check_against_measurements": "None of these values has been checked against measurements.", "atoms_in_the_cell": {"N": 5, "O": 48, "Si": 14, "Ta": 11}, "shows_crystalline_order": false, "formation_energy_ev_per_atom": -2.728, "r2scan_gap_ev": 3.418, "hse06_gap_ev": 4.418, "relaxation": {"converged": true, "steps": 9, "energy_change_ev": -0.25, "largest_force_left_ev_per_angstrom": 0.038}, "structure_from_the_learned_potential": {"cubic_cell_side_angstrom": 10.658, "positions_angstrom": {"N": [[1.126, 6.736, 0.141], [5.78, 5.782, 1.492], [3.673, 10.577, 10.496], [0.944, 9.111, 9.872], [8.541, 10.288, 6.993]], "O": [[10.422, 8.578, 1.664], [7.806, 5.114, 6.13], [8.364, 7.865, 5.375], [0.608, 5.368, 8.561], [4.448, 1.85, 4.307], [6.812, 1.112, 5.139], [6.271, 1.175, 9.865], [7.92, 4.805, 3.039], [7.618, 7.941, 2.673], [4.598, 8.13, 6.262], [7.328, 3.507, 0.875], [0.354, 8.85, 4.359], [0.096, 3.215, 7.235], [1.321, 0.666, 1.029], [5.217, 9.544, 8.652], [5.143, 8.893, 1.472], [5.458, 4.199, 9.978], [9.432, 2.212, 5.161], [1.655, 5.204, 2.383], [9.712, 6.572, 3.734], [2.494, 2.112, 6.403], [5.702, 3.491, 2.921], [3.505, 4.343, 4.091], [8.813, 10.18, 3.784], [3.519, 0.197, 2.424], [2.475, 8.675, 1.475], [3.296, 5.133, 0.345], [4.96, 6.854, 9.832], [0.852, 4.056, 0.174], [1.031, 3.596, 4.415], [2.326, 10.622, 7.923], [1.322, 0.698, 3.687], [5.235, 9.856, 4.353], [4.165, 1.549, 8.572], [4.558, 0.439, 6.42], [2.69, 9.534, 5.119], [4.102, 7.723, 3.636], [6.227, 6.492, 4.256], [0.421, 0.327, 5.892], [2.421, 2.675, 2.372], [10.271, 7.796, 7.774], [7.064, 7.828, 8.058], [5.501, 5.836, 7.378], [6.772, 3.489, 7.881], [5.585, 3.861, 5.591], [0.831, 1.814, 9.311], [2.893, 7.367, 8.214], [8.875, 3.249, 9.459]], "Si": [[2.142, 3.981, 3.302], [3.746, 9.7, 1.292], [3.337, 1.041, 7.263], [6.355, 4.614, 6.792], [5.268, 0.671, 5.012], [4.841, 5.511, 0.055], [1.241, 10.109, 4.768], [1.735, 5.289, 0.761], [4.109, 8.765, 4.872], [4.824, 3.427, 4.255], [1.075, 8.318, 0.721], [4.921, 0.306, 9.402], [2.162, 1.09, 2.332], [6.694, 4.398, 2.055]], "Ta": [[5.738, 7.425, 2.596], [8.577, 8.425, 7.17], [9.473, 8.413, 3.264], [1.78, 0.2, 9.793], [1.16, 7.206, 8.831], [8.024, 6.037, 4.503], [0.66, 2.321, 5.751], [6.907, 2.983, 9.723], [0.033, 3.566, 9.165], [5.03, 7.642, 8.058], [8.585, 0.563, 5.335]]}}, "structure_relaxed_by_dft": {"cubic_cell_side_angstrom": 10.658, "positions_angstrom": {"N": [[1.157, 6.742, 0.136], [5.81, 5.786, 1.509], [3.66, 10.519, 10.461], [0.935, 9.106, 9.892], [8.518, 10.274, 6.928]], "O": [[10.434, 8.573, 1.694], [7.808, 5.089, 6.155], [8.408, 7.824, 5.346], [0.67, 5.364, 8.58], [4.377, 1.868, 4.332], [6.752, 1.163, 5.099], [6.267, 1.188, 9.889], [7.926, 4.765, 3.068], [7.63, 7.958, 2.661], [4.596, 8.147, 6.274], [7.301, 3.465, 0.889], [0.349, 8.854, 4.378], [0.068, 3.319, 7.202], [1.375, 0.71, 0.979], [5.23, 9.55, 8.652], [5.121, 8.85, 1.467], [5.476, 4.217, 9.971], [9.444, 2.186, 5.185], [1.624, 5.199, 2.367], [9.718, 6.553, 3.716], [2.46, 2.135, 6.461], [5.696, 3.481, 2.94], [3.495, 4.37, 4.068], [8.801, 10.157, 3.819], [3.553, 0.229, 2.385], [2.458, 8.705, 1.523], [3.323, 5.132, 0.377], [4.97, 6.869, 9.836], [0.874, 4.047, 0.132], [1.033, 3.62, 4.436], [2.346, 10.626, 7.95], [1.326, 0.68, 3.65], [5.226, 9.848, 4.337], [4.194, 1.567, 8.571], [4.522, 0.42, 6.411], [2.697, 9.52, 5.076], [4.153, 7.685, 3.645], [6.262, 6.484, 4.27], [0.471, 0.35, 5.896], [2.412, 2.688, 2.379], [10.259, 7.838, 7.801], [7.07, 7.836, 8.007], [5.514, 5.839, 7.403], [6.743, 3.457, 7.882], [5.547, 3.866, 5.608], [0.752, 1.791, 9.265], [2.901, 7.396, 8.246], [8.869, 3.278, 9.475]], "Si": [[2.127, 3.991, 3.301], [3.742, 9.697, 1.287], [3.336, 1.062, 7.282], [6.344, 4.605, 6.801], [5.22, 0.67, 4.996], [4.855, 5.526, 0.06], [1.244, 10.125, 4.761], [1.745, 5.278, 0.747], [4.108, 8.745, 4.864], [4.792, 3.433, 4.263], [1.084, 8.316, 0.744], [4.921, 0.313, 9.397], [2.177, 1.098, 2.319], [6.706, 4.376, 2.078]], "Ta": [[5.793, 7.449, 2.597], [8.587, 8.424, 7.125], [9.501, 8.38, 3.3], [1.755, 0.157, 9.782], [1.159, 7.178, 8.806], [8.026, 5.986, 4.517], [0.645, 2.352, 5.767], [6.907, 2.987, 9.726], [0.038, 3.521, 9.152], [5.058, 7.661, 8.065], [8.515, 0.575, 5.306]]}}, "run_times": ["a learned potential's quench at 7 K/ps in LAMMPS, 4 melts to a run, 4 runs (399 to 402 atoms): 2,435 to 2,527 s each on 4 vCPUs (Intel Xeon).", "a learned potential's quench of 6 small cells in LAMMPS (82 atoms): 142 s on 4 vCPUs (Intel Xeon).", "r²SCAN relaxation, 6 runs (78 to 82 atoms): 58 to 104 s each on 16 vCPUs (Intel Xeon).", "r²SCAN single point, 6 runs (78 to 82 atoms): 7 to 13 s each on 16 vCPUs (Intel Xeon).", "HSE06 single point, 6 runs (78 to 82 atoms): 18 to 41 s each on 16 vCPUs (Intel Xeon)."]}